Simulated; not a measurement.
{"formula": "Cu3GaAl2Se6", "space_group": "C2", "property": "effective masses", "method": {"name": "r²SCAN without spin–orbit coupling or phonons, as the bare bands' conductivity masses, averaged over each edge's carriers at 300 K", "program": "The DFT code and BoltzTraP2 26.3.1"}, "notes": ["A carrier's mass is the harmonic mean over directions.", "The distance to the next band is the least at one k-point, among the states within 0.1 eV of the edge.", "The remaining notes are on the crystal's structure and ground state.", "r²SCAN puts Cu's and Ag's filled d levels too high, so such a compound's gap is typically 0.6 to 1.1 eV too narrow, and can close."], "caution": "Some of these results are doubtful; see the notes after them.", "values": {"electron_mass_mₑ": 0.15, "electron_masses_by_direction_mₑ": {"along b": 0.15, "along a": 0.15, "normal to the ab plane": 0.16}, "electron_density_of_states_mass_mₑ": 0.14, "effective_density_of_conduction_states_at_300_K_per_cm3": 1.4e+18, "conduction_bottom_at": "Γ", "distance_to_the_next_conduction_band_eV": 0.86, "hole_mass_mₑ": 0.86, "hole_masses_by_direction_mₑ": {"along b": 0.65, "along a": 1.0, "normal to the ab plane": 1.1}, "hole_density_of_states_mass_mₑ": 0.93, "effective_density_of_valence_states_at_300_K_per_cm3": 2.2e+19, "valence_top_at": "Γ", "distance_to_the_next_valence_band_eV": 0.06}, "structure": {"cell": {"a": 7.919, "b": 11.061, "c": 12.521, "beta": 108.43}, "sites": [["Cu", "2a", 0, 0, 0], ["Cu", "2b", 0, 0.2517, 0.5], ["Cu", "4c", 0.1665, 0.5008, 0.3336], ["Cu", "4c", 0.1666, 0.75, 0.8328], ["Ga", "4c", 0.1668, 0.2505, 0.8337], ["Al", "2a", 0, 0.5005, 0], ["Al", "2b", 0, 0.7507, 0.5], ["Al", "4c", 0.1669, 1.0006, 0.3334], ["Se", "4c", 0.0822, 0.6245, 0.1665], ["Se", "4c", 0.0814, 0.8758, 0.6656], ["Se", "4c", 0.0834, 0.3765, 0.6662], ["Se", "4c", 0.0845, 0.1244, 0.1669], ["Se", "4c", 0.25, 0.3762, 0.0013], ["Se", "4c", 0.2495, 0.626, 0.5011]], "relaxed_in": "r²SCAN", "starting_structure": "a guess, made by putting other elements into another crystal's structure, and relaxing or resizing it with learned potentials"}, "ground_state": {"method": "r²SCAN", "program": "dft", "energy_above_hull_meV_per_atom": 1, "magnetic_order": "none"}, "notes_on_the_results": {"notes": ["The gap of these bands, 1.12 eV, is well under HSE06's with spin–orbit coupling, 1.90, so a light band's mass is probably too light."], "on_the_method": {"known_error": "These bands' gap is far from HSE06's, which our tests don't cover, and a light band's mass can then be off by a factor of two or more."}}, "run_times": {"this_property": ["r²SCAN single point with band energies, 6 runs (24 atoms, 24 k-points): from 28 s (bands at 34 k-points) to 2.5 min (bands at 320 k-points) on 16 vCPUs (AMD EPYC), summing to 11 min.", "BoltzTraP2, band interpolation and Boltzmann transport (24 atoms, 7 bands, 723 irreducible k-points): 16 s on 4 vCPUs (AMD EPYC).", "Together these used 2.9 vCPU-hours."]}}